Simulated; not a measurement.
{"title": "Diffusion of Na through NbC, as an interstitial", "series": ["Guests in NbC, between the sites", "Na in conducting carbides, between the sites"], "method": "Plane-wave PAW DFT in our DFT code, in a neutral periodic cell of the ideal crystal, of fixed size, at 0 K, with no zero-point energy or spin–orbit coupling. The learned potential PET-OMat-S 1.0 proposed starting structures, and gives none of the values. r²SCAN relaxed them with quicker settings: a 2×2×2 k-mesh, a smearing of 0.2 eV, coarser grids, larger cores for a host's late metals, and plane waves that fade out around 390 eV. r²SCAN's energies are single points at those structures, on a 5×5×5 mesh (interpolated from a coarser one) with that cutoff at 390 eV and a search for lower electronic and magnetic states, and are extrapolated from a smearing of 0.1 eV to none. PBEsol, RPBE and optB86b-vdW gave single points on the coarse mesh, with spin only where r²SCAN has moments and with those structures stretched to each one's own lattice, and take r²SCAN's correction for the mesh.", "search": "The potential found 8 forms and tried 53 paths between them. r²SCAN then made 11 relaxations, screened the saddles that could matter by single points, and made 4 climbing-image elastic bands, from bent starts. No saddle's vibrations were calculated. The search lets the guest push out a host atom that stays near, but adds no other defect to the ideal crystal. This is diffusion through the perfect lattice, while in a real film grain boundaries are often much faster.", "definitions": "The migration barrier is the highest saddle of the lowest path found on which the guest can travel without end, over the defect's lowest form. The highest saddle over the guest's own element is the solution energy plus the barrier. The guest comes from body-centred cubic Na. The host's formation energy takes its carbon from diamond. A relaxation volume is by how much the defect would swell a free crystal, and directions are on the conventional cell's three axes.", "known_errors": "Interstitials' barriers in compounds haven't been checked against measurements. In tests, a final mesh 1.6 times as dense moved 9 barriers by 0.01 eV on average (0.4% of their size, and 0.03 eV at most), and 21 vacancies' formation energies by 0.03 eV on average (1.4% of their size, and 0.13 eV at most). Cells of twice the size moved 14 barriers by 0.09 eV on average (3.0% of their size, and 0.39 eV at most), and 12 vacancies' formation energies by 0.07 eV on average (2.3% of their size, and 0.29 eV at most). VASP in our DFT code's place moved 7 barriers by 0.01 eV on average (0.3% of their size, and 0.02 eV at most), and 4 vacancies' formation energies by 0.01 eV on average (0.3% of their size, and 0.02 eV at most). The search can miss a lower path or form. Of 53 routes that a test searched again, twice as hard and with other potentials, 4 ended with a saddle or a resting form over 0.1 eV lower, and 2 with one that much higher, by up to 23% of the barrier. ", "host": {"name": "NbC", "structure": "rock salt", "space_group": "Fm-3m (225)", "r²SCAN lattice constants, Å": [4.482, 4.482, 4.482], "r²SCAN bulk modulus, GPa": 311, "supercell": "128 sites, at least 12.68 Å from their images", "formation energy, eV per atom": {"r²SCAN": -0.69, "PBEsol": -0.63, "RPBE": -0.61, "optB86b-vdW": -0.65}, "r²SCAN mean Bader charges, e": {"Nb": 1.85, "C": -1.85}, "r²SCAN chemical potentials, in eV from the pure elements'": {"Nb-rich (where C vacancies cost nothing)": {"Nb": -1.32, "C": -0.06}, "C-rich": {"Nb": -1.38, "C": 0.0}}}, "values": {"migration barrier, eV": {"r²SCAN": 1.19, "PBEsol": 1.9, "RPBE": 1.65, "optB86b-vdW": 1.49}, "solution energy, eV": {"r²SCAN": 9.35, "PBEsol": 9.11, "RPBE": 9.13, "optB86b-vdW": 9.22}, "highest saddle over the guest's own element, eV": {"r²SCAN": 10.54, "PBEsol": 11.01, "RPBE": 10.78, "optB86b-vdW": 10.71}, "directions": "That barrier is for travel in all three dimensions.", "with the guest never resting on a host atom's site": {"lowest such form over the lowest of all, eV": {"r²SCAN": 0.33, "PBEsol": 1.08, "RPBE": 0.91, "optB86b-vdW": 0.66}, "migration barrier from that form, eV": {"r²SCAN": 0.86, "PBEsol": 0.82, "RPBE": 0.74, "optB86b-vdW": 0.83}}, "agreement": "r²SCAN, PBEsol, RPBE and optB86b-vdW put the migration barrier from 1.19 to 1.90 eV, a spread of 60% of r²SCAN's value."}, "rates": {"about": "Each is log₁₀ of a rate in s⁻¹, as ν exp(−E/kT) with that functional's energy. ν is 6.1 THz, the frequency in a sine-shaped well of the limiting hop's r²SCAN height, length and mass. That leaves out the entropy and the number of equivalent hops, which can add two or more decades, and an error of 0.1 eV is 0.75 decades at 400 °C.", "one interstitial's passages over the highest saddle": {"100 °C": {"r²SCAN": -3.3, "PBEsol": -12.9, "RPBE": -9.6, "optB86b-vdW": -7.4}, "400 °C": {"r²SCAN": 3.9, "PBEsol": -1.5, "RPBE": 0.4, "optB86b-vdW": 1.6}, "800 °C": {"r²SCAN": 7.2, "PBEsol": 3.9, "RPBE": 5.0, "optB86b-vdW": 5.8}}}, "the lowest form, in r²SCAN": {"form": "The guest is on a site of C, 0.26 Å from its centre. An atom of C (2.3 Å from the guest) lies off the sites, 1.53 Å from an atom of C.", "guest's nearest atoms' distances, Å": {"C": [2.26, 2.89], "Nb": [2.41, 2.41, 2.56, 2.59, 2.63, 2.63]}, "guest's Bader charge, e": 0.64, "guest's Bader volume, Å³": 6.5, "guest's moment, μB": 0.0, "relaxation volume, Å³": 17.7, "atoms around the guest (x y z from it, Å)": "C 1.21 -1.49 -1.20; Nb -2.40 0.04 -0.20; Nb 0.20 0.03 2.40; Nb 0.20 2.54 -0.20; Nb -0.03 -2.59 0.03; Nb 0.25 0.09 -2.62; Nb 2.62 0.09 -0.27; C -2.04 0.03 2.05; C 0.19 2.25 2.05; C -2.05 2.25 -0.18; C -2.13 -2.22 -0.15; C 0.15 -2.22 2.13; C -2.02 0.02 -2.39; C 0.32 -2.18 -2.23; C 2.40 0.02 2.03; C 2.24 -2.19 -0.31; C 0.19 2.29 -2.42; C 2.43 2.28 -0.19"}, "the highest saddle, in r²SCAN": {"on a hop in which": "the guest moves 2.28 Å", "guest's nearest atoms' distances, Å": {"C": [1.97, 1.97], "Nb": [2.15, 2.15]}, "guest's Bader charge, e": 0.71, "guest's Bader volume, Å³": 5.2, "guest's moment, μB": 0.0, "relaxation volume, Å³": 19.1}, "path": {"about": "Energies here are r²SCAN's with the quicker settings, over form A, which is the lowest with the final ones. These hops can be repeated without end, and each round advances the guest by 1.58 Å along [1 1 0] on average.", "forms": {"A": {"energy, eV": 0.0, "form": "The guest is on a site of C, 0.26 Å from its centre. An atom of C (2.3 Å from the guest) lies off the sites, 1.53 Å from an atom of C."}, "B": {"energy, eV": 0.47, "form": "The guest lies off the sites, 1.91 Å from the nearest."}}, "hops": [{"from": "B", "to": "B", "in which": "the guest moves 2.28 Å"}]}, "notes_on_the_results": {"doubts": ["In PBEsol and RPBE, unlike r²SCAN, this ideal crystal would gain by forming vacancies or its elements at any chemical potentials, so they have no values at the limits. In PBEsol that may come only from a slight distortion of the perfect supercell."]}, "run_times": ["r²SCAN relaxation of the perfect supercell, in our DFT code (128 atoms): 99 s on 16 vCPUs (AMD EPYC).", "r²SCAN single points at the full cutoff, on the fine mesh with a search for lower electronic states, and on the coarse mesh, in our DFT code (128 atoms): 658 s on 16 vCPUs (AMD EPYC).", "single points in PBEsol, RPBE, optB86b-vdW, in our DFT code (128 atoms): 96 s on 8 vCPUs (AMD EPYC).", "relaxations of a reference crystal or molecule in each functional, in our DFT code, 8 runs (1 to 8 atoms): 4 to 18 s each on 8 vCPUs (AMD EPYC).", "a search for forms and paths with the learned potential PET-OMat-S 1.0, which only proposes structures (129 atoms): 1,040 s on 8 vCPUs (AMD EPYC).", "a stretch of the search for the lowest path, which is many r²SCAN relaxations and elastic bands, in our DFT code (129 atoms): 119 s on one H100.", "r²SCAN single points at the full cutoff, on the fine mesh with a search for lower electronic states, and on the coarse mesh, in our DFT code, 3 runs (129 atoms): 27 to 31 s each on one H100.", "single points in PBEsol, RPBE, optB86b-vdW, in our DFT code (129 atoms): 20 s on one H100."]}